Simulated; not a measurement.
{"reaction": "IrCp + CH3OH → IrH(CH3O)Cp", "what": "Oxidative addition in the gas: the metal inserts into the O–H bond of CH3OH.", "abbreviations": {"Cp": "cyclopentadienyl, C5H5"}, "about": "One reaction of two uncharged molecules in the gas. The first is a precursor for atomic layer or chemical vapour deposition, a fragment of one or the product of its earlier exchanges, and the other a co-reactant, etchant, by-product or radical that it may meet. Such reactions run where doses overlap, and are only analogues of those on a surface. The reaction was listed by rule, so the same pair may react faster in another way, and its molecules may never have been made. Each is taken as a monomer, though some, such as BH3 and many of Al's, dimerise. Formulas show which atoms are joined, and no multiple bonds.", "method": {"program": "PySCF 2.15.1, in Gaussian basis sets with density fitting. Elements beyond Kr have scalar-relativistic core potentials, and lighter ones no relativity.", "search": "The learned potential OrbMol-v2 searched each molecule's shapes, conformers and spins. It sought the path from random guesses with the bonds half made, and by drawing the free molecules together, and followed each saddle down on both sides. Isomers of one complex are taken to interconvert freely.", "structures": "The lowest few forms of each molecule and the lowest path's saddles were relaxed in ωB97X-D3(BJ), in def2-TZVP with def2-SVP on C and H. So were that path's intermediates, and the reactants' complex and the deepest one where the potential binds them by over 34 kJ/mol, in one whole spin. That functional also gave the harmonic vibrations (by finite differences), the dipoles, the Mayer bond orders and the Hirshfeld charges, whose free atoms are spherical, spin-restricted Hartree–Fock ones.", "energies": "Single points on those structures in def2-TZVPD, with no counterpoise correction. ωB97M-V is the main method, and each molecule has the spin that is lowest in it. Open shells are unrestricted, and so is a singlet saddle, pair's complex or molecule with a partly filled d shell, where ωB97X-D3(BJ) finds that lower. Those states were tested for stability only in that functional, from which the others start. The d⁰ molecules of Cr, Ru and Os were tested too, unless a doubt says otherwise, but are taken as open shells only where all four functionals prefer that by 8 kJ/mol or more, since exact exchange favours it. Other singlet molecules are restricted and untested. r²SCAN has no exact exchange, and usually puts barriers too low. Spin–orbit coupling is left out, but for the levels of free O, OH and halogen atoms, which are from separate first-order PBE0 runs in our DFT code.", "CCSD(T)": "On restricted Hartree–Fock orbitals with a frozen core, in def2-TZVPP, plus MP2's change on going to def2-QZVPP. It isn't extrapolated to a complete basis. Transition metals' outer s and p shells, and the d shells of Ga to Br and In to I, are correlated in these valence bases with no counterpoise correction, which overbinds their saddles and complexes (by up to 26 kJ/mol, or 39%, in a few tests in MP2).", "thermal_terms": "Ideal gases at 1 bar, of rigid rotors with unscaled harmonic vibrations, each in one conformer. The entropy of modes under about 100 cm⁻¹ is damped by Grimme's formula. All the methods share these terms.", "rates": "Transition-state theory from the free reactants over each saddle, with Eckart's tunnelling. That is in series with their meeting, as hard spheres 5 Å across, and with the products' parting, by detailed balance with such a meeting (or for a single product, with its falling apart at kT/h). They're forward rates, in the limit of high pressure, with any complex in a steady state. An error of 10 kJ/mol changes one eightfold at 300 °C. The shared entropies' error can be tenfold too, and isn't in the spread."}, "known_errors": ["Against measurements on small molecules, ωB97M-V missed three of our five marks. Its reaction enthalpies are off by 7 kJ/mol on average (8%) in 27 cases with no transition metal, which passed, and by 20 (24%) in 14 with one, which missed. Its 16 rates of abstraction are off threefold on average, which passed. Its 12 other rates are off twentyfold, and their changes between like cases by 106%, which missed. The worst are its only two of transition metals: Ti(NMe2)4 with NH3 is ten million times too slow, for no known reason, and Fe(CO)4 with H2, which changes spin, 20,000 times too fast. Its 20 activation energies are off by 7 kJ/mol (42%), which missed. In that order CCSD(T), which lacks that Ti case, is off by 6%, 16%, elevenfold, eightfold and 21%. Four more cases have no calculated rate. Nearly all the rates are of silanes and germanes, and none is of Mo, W, Ru, Rh or Ir, nor of an exchange between centres, a silylation, an addition to an oxo or a transfer of O.", "In 47 random cases with a rate, most of them small, a separate search from other random starts gave one over ten times higher in 1 (2%), by 300,000 times, and over ten times lower in 2.", "DFT refines only the potential's lowest saddle for a stage, unless that fails. "], "molecules": {"IrCp": {"spin": "triplet", "other_spins_over_it_kJ_mol": {"singlet, as one determinant that mixes spins (⟨S²⟩ is 1.03 in ωB97M-V), so the pure spin's gap can be twice this": {"ωB97M-V": 25.5, "PW6B95-D3(BJ)": 26.3, "PBE0-D3(BJ)": 30.0, "r²SCAN-D4": 35.9}}, "charges_e": ["Ir +0.05"], "dipole_D": 0.71, "symmetry_number": 1}, "CH3OH": {"spin": "singlet", "reacting_bonds": ["O–H 0.96 Å, order 0.98"], "charges_e": ["O -0.26"], "dipole_D": 1.78, "symmetry_number": 1}, "IrH(CH3O)Cp": {"spin": "singlet", "reacting_bonds": ["Ir–O 1.91 Å, order 0.94", "Ir–H 1.60 Å, order 0.93"], "charges_e": ["Ir +0.17"], "dipole_D": 4.29, "symmetry_number": 1}}, "the_parted_bond_in_the_product": "O–H 2.33 Å, order 0.00", "reaction_enthalpy_at_298_K_kJ_mol": {"ωB97M-V": -265.9, "PW6B95-D3(BJ)": -269.6, "PBE0-D3(BJ)": -271.5, "r²SCAN-D4": -291.3, "CCSD(T)": -292.5, "range": "26.6 kJ/mol, 10% of their mean size", "signs": "agree"}, "of_which_zero_point_kJ_mol": 3.1, "reaction_entropy_at_298_K_J_mol_K": -191.7, "ωB97M-V_reaction_free_energy_at_1_bar_kJ_mol": {"100 °C": -194.0, "200 °C": -174.3, "300 °C": -154.8, "400 °C": -135.4}, "paths": [{"whole_spin": "singlet", "tries": 176, "path": "The lowest found. A lower one may exist.", "stages": [{"saddle_between": "the reactants' complex and the product, by descents on the potential, whose saddle is like this one", "imaginary_mode_cm-1": "1160i", "enthalpy_over_the_free_reactants_at_298_K_kJ_mol": {"ωB97M-V": -60.4, "PW6B95-D3(BJ)": -67.2, "PBE0-D3(BJ)": -70.2, "r²SCAN-D4": -86.6, "CCSD(T)": -88.9, "range": "28.5 kJ/mol, 38% of their mean size", "signs": "agree"}, "of_which_zero_point_kJ_mol": -4.3, "entropy_at_298_K_J_mol_K": -181.3, "parting": ["O–H 1.18 Å, order 0.48"], "forming": ["Ir–O 2.06 Å, order 0.46", "Ir–H 1.74 Å, order 0.53"], "charge_on_the_first_reactants_atoms_e": 0.01, "structure_Å": "Ir 0.00 0.00 0.00; C 0.21 0.19 2.51; H 1.10 0.37 3.12; C -0.46 1.19 1.65; H -0.25 2.26 1.68; C -1.66 0.59 1.10; H -2.50 1.09 0.62; C -1.49 -0.82 1.32; H -2.20 -1.59 1.01; C -0.41 -1.02 2.30; H -0.10 -1.99 2.69; C 2.52 1.44 -0.83; H 3.03 1.06 0.07; H 3.25 1.59 -1.64; H 2.04 2.41 -0.59; O 1.55 0.50 -1.27; H 0.44 0.88 -1.44"}]}, {"whole_spin": "triplet", "tries": 176, "path": "The lowest found. A lower one may exist.", "stages": [{"saddle_between": "the reactants' complex and the product, by descents on the potential, whose saddle is like this one", "imaginary_mode_cm-1": "1356i", "enthalpy_over_the_free_reactants_at_298_K_kJ_mol": {"ωB97M-V": -40.9, "PW6B95-D3(BJ)": -44.3, "PBE0-D3(BJ)": -52.6, "r²SCAN-D4": -76.0, "range": "35.1 kJ/mol, 66% of their mean size", "signs": "agree"}, "of_which_zero_point_kJ_mol": -6.4, "entropy_at_298_K_J_mol_K": -169.2, "parting": ["O–H 1.32 Å, order 0.38"], "forming": ["Ir–O 2.05 Å, order 0.55", "Ir–H 1.69 Å, order 0.60"], "charge_on_the_first_reactants_atoms_e": 0.03, "spin_on_them": 1.69, "structure_Å": "Ir 0.00 0.00 0.00; C 0.54 -1.87 1.19; H 0.22 -2.04 2.22; C 1.70 -1.14 0.79; H 2.45 -0.70 1.44; C 1.73 -1.13 -0.65; H 2.51 -0.70 -1.27; C 0.60 -1.90 -1.11; H 0.35 -2.09 -2.16; C -0.13 -2.34 0.02; H -1.06 -2.91 0.00; C -2.87 0.48 -0.67; H -3.20 -0.20 0.13; H -3.65 1.24 -0.85; H -2.73 -0.12 -1.59; O -1.67 1.15 -0.29; H -0.74 0.93 -1.20"}], "lowest_complexes_found": [{"what": "the reactants' complex", "enthalpy_over_the_free_reactants_at_298_K_kJ_mol": {"ωB97M-V": -106.6, "PBE0-D3(BJ)": -103.8, "r²SCAN-D4": -110.5, "range": "6.7 kJ/mol, 6% of their mean size", "signs": "agree"}, "entropy_at_298_K_J_mol_K": -158.6, "parting": ["O–H 0.96 Å, order 0.95"], "forming": ["Ir–O 2.16 Å, order 0.31", "Ir–H 2.63 Å, order 0.00"], "charge_on_the_first_reactants_atoms_e": -0.23, "spin_on_them": 1.93}]}], "rates": {"whole_spin": "singlet", "°C": [100, 200, 300, 400], "log10_rate_constant_cm3_per_molecule_and_s": {"ωB97M-V": [-9.4, -9.5, -10.2, -10.8], "PW6B95-D3(BJ)": [-9.4, -9.4, -9.7, -10.3], "PBE0-D3(BJ)": [-9.4, -9.4, -9.6, -10.1], "r²SCAN-D4": [-9.4, -9.3, -9.3, -9.4], "CCSD(T)": [-9.4, -9.3, -9.3, -9.3], "range": [0.0, 0.2, 0.9, 1.5]}, "ωB97M-V_log10_chance_per_collision": [0.0, -0.2, -0.9, -1.5], "ωB97M-V_limited_at_300_°C_by": "a saddle", "ωB97M-V_tunnelling_factor_at_the_highest_saddle": [1.0, 1.0, 1.0, 1.0]}, "doubts": ["A single product has to lose its energy in collisions, so at a reactor's low pressure the rate can be far lower, or the product may fall apart in another way.", "An open 5d shell has strong spin–orbit coupling, which is left out, and can move these energies by tens of kJ/mol.", "Some of these results are doubtful; see the notes after them."], "notes_on_the_results": {"doubts": ["A complex didn't converge in PW6B95-D3(BJ).", "The rate is the singlet path's, which the reactants in their lowest spins can reach only by a change of spin. That crossing wasn't calculated, and can make it far slower.", "The triplet path, which the reactants enter with no crossing, gives a log10 rate constant of -11.3 at 300 °C in ωB97M-V, which is what would remain if they never crossed on the way in.", "Its highest saddle lies below the free reactants in electronic energy, where transition-state theory overstates the rate. No barrier was sought on the way into the complex before it."]}, "run_times": ["search over shapes, conformers and spins, with the learned potential OrbMol-v2, 3 runs (6 to 17 atoms): 12 to 138 s each on 4 vCPUs (AMD EPYC, Intel Xeon).", "ωB97X-D3(BJ) relaxations and vibrations, and single points in four functionals, in PySCF, 2 runs (11 to 17 atoms): 1,081 to 1,121 s each on 8 vCPUs (AMD EPYC).", "ωB97X-D3(BJ) relaxations and vibrations, and single points in four functionals, in PySCF (6 atoms): 31 s on 4 vCPUs (AMD EPYC).", "search for a reaction's path, with the learned potential OrbMol-v2, 4 runs (17 atoms): 286 to 491 s each on 16 vCPUs (AMD EPYC, Intel Xeon).", "ωB97X-D3(BJ) saddle search and vibrations, and single points in four functionals, in PySCF, 2 runs (17 atoms): 1,009 to 1,663 s each on 8 vCPUs (AMD EPYC).", "CCSD(T) in a triple-zeta basis, and MP2 in that and a quadruple-zeta one, in PySCF, 2 runs (17 atoms): 2,989 to 3,780 s each on 32 vCPUs (AMD EPYC, Intel Xeon).", "ωB97X-D3(BJ) relaxation of a complex, its vibrations, and single points in four functionals, in PySCF (17 atoms): 3,167 s on 8 vCPUs (AMD EPYC).", "CCSD(T) in a triple-zeta basis, and MP2 in that and a quadruple-zeta one, in PySCF (11 atoms): 4,381 s on 16 vCPUs (AMD EPYC).", "CCSD(T) in a triple-zeta basis, and MP2 in that and a quadruple-zeta one, in PySCF (6 atoms): 21 s on 4 vCPUs (AMD EPYC)."]}